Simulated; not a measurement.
{"formula": "Ba4RuIr2O10", "space_group": "Cmc2_1", "property": "surface energy and band edges", "of": {"face": "(1 1 1)", "terminations": ["O, with O (out of BaO2) at 0.25 Å and Ba at 0.35 Å beneath it as cut", "BaO (out of BaO2), with O at 0.95 Å beneath it as cut"]}, "method": {"name": "r²SCAN on a slab, with HSE06 for the band edges that are marked so", "program": "dft"}, "notes": ["The cut isn't flat, but goes round some atoms.", "The cut breaks 29.2 Ba–O (2.55 to 3.13 Å) and 1.9 Ir–O (2.00 Å) bonds per nm², for the two new faces together.", "The slab's two sides differ, so its energy and stress are their means, and any pair of numbers is in the order of the terminations.", "The slab is bare and stoichiometric. A learned potential (PET-OMat) chose its cut and starting positions, from which r²SCAN relaxed it, with its middle held.", "The values leave out spin–orbit coupling.", "The remaining notes are on the crystal's structure and ground state.", "The ground state's band edges weren't searched for again with spin–orbit coupling, so its gap with that may be too wide. The ground state's two gaps alone don't show whether spin–orbit coupling has inverted the bands.", "With spin–orbit coupling a gap in r²SCAN is usually too narrow, unless the bands are inverted, so it needn't be nearer the real one than the gap without.", "The magnetic orders were compared without spin–orbit coupling, which is strong on Ru, and can change which is lowest.", "r²SCAN can choose the wrong magnetic order, or give one to a crystal that really has none."], "caution": "Some of these results are doubtful; see the notes after them.", "values": {"mean_surface_energy_J_per_m2": null, "ionisation_energy_eV": null, "electron_affinity_eV": null}, "structure": {"cell": {"a": 5.793, "b": 13.279, "c": 13.17}, "sites": [["Ba", "4a", 0, 0.0104, 0], ["Ba", "4a", 0, 0.2121, 0.2458], ["Ba", "4a", 0, 0.2849, 0.524], ["Ba", "4a", 0, 0.4918, 0.771], ["Ru", "4a", 0, 0.3749, 0.0347], ["Ir", "4a", 0, 0.1274, 0.736], ["Ir", "4a", 0, 0.2505, 0.8848], ["O", "4a", 0, 0.021, 0.229], ["O", "4a", 0, 0.2145, 0.0353], ["O", "4a", 0, 0.2879, 0.7337], ["O", "4a", 0, 0.4823, 0.5336], ["O", "8b", 0.2321, 0.1388, 0.8517], ["O", "8b", 0.2295, 0.3616, 0.9196], ["O", "8b", 0.2485, 0.1318, 0.6312]], "relaxed_in": "r²SCAN", "starting_structure": "a guess, made by putting other elements into another crystal's structure, and relaxing or resizing it with learned potentials", "slab": {"atoms": 170, "thickness_A": 24.6, "surface_cell": {"a": 7.24, "b": 14.39, "gamma": 80.7}}}, "ground_state": {"method": "r²SCAN", "program": "dft", "energy_above_hull_meV_per_atom": 0, "magnetic_order": "ferromagnetic", "kind_of_order_is_decided_in_this_method": false}, "notes_on_the_results": {"notes": ["Those differ slightly, which adds to the error of any difference between the runs, and can by itself fail a check.", "The slab, or the cell that it's set against, may not have kept the crystal's state of spins and orbitals, since the slab has under a quarter of that cell's gap. So its figures are unreliable, and none is given as a value.", "The remaining notes are on the crystal's structure and ground state.", "The magnetic order is undecided, since the lowest states are too close to rank with confidence.", "Without a U, the gap in r²SCAN of a compound with moments on an open d shell can be several times too narrow."], "on_the_method": {"known_error": "None applies, since it gives no value."}}, "run_times": {"this_property": ["The learned potential PET-OMat, first guess at the structure, which DFT may not use (34 atoms): 15 s on 4 vCPUs (Intel Xeon).", "The learned potential PET-OMat, screening and relaxations of candidate slabs, 5 runs: from 11 s (at most 96 atoms) to 12 min (at most 200 atoms, 10 faces) on 16 vCPUs, summing to 23 min.", "r²SCAN relaxation in a fixed cell, 12 runs (spin-polarised, cell with vacuum): from 94 s (34 atoms, 35 k-points, 6 steps) to 65 min (102 atoms, 15 k-points, 8 steps) on 16 vCPUs, summing to 3.0 h.", "r²SCAN relaxation in a fixed cell, 2 runs (170 atoms, 15 k-points, spin-polarised, cell with vacuum, 7 steps): 17 to 23 min each on 32 vCPUs (Intel Xeon).", "r²SCAN single point, 25 runs (spin-polarised): from 58 s (34 atoms, 60 k-points) to 32 min (68 atoms, 80 k-points, cell with vacuum) on 16 vCPUs, summing to 3.8 h.", "r²SCAN single point, 4 runs (170 atoms, 32 k-points, spin-polarised, cell with vacuum): 25 to 44 min each on 32 vCPUs (Intel Xeon), summing to 2.3 h.", "r²SCAN single point with band energies, 3 runs (spin-polarised): from 47 s (34 atoms, 24 k-points, bands at 1 k-point) to 12 min (102 atoms, 15 k-points, bands at 18 k-points, cell with vacuum) on 16 vCPUs (Intel Xeon), summing to 14 min.", "r²SCAN single point with band energies (170 atoms, 32 k-points, bands at 17 k-points, spin-polarised, cell with vacuum): 33 min on 32 vCPUs (Intel Xeon).", "HSE06 single point with band energies (34 atoms, 24 k-points, bands at 4 k-points, spin-polarised): 3.8 min on 32 vCPUs (Intel Xeon).", "HSE06 single point, 3 runs (spin-polarised, cell with vacuum): from 6.6 min (68 atoms, 6 k-points) to 11 min (34 atoms, 12 k-points) on 16 vCPUs, summing to 25 min.", "HSE06 single point, 2 runs (102 atoms, 6 k-points, spin-polarised, cell with vacuum): 24 to 28 min each on 32 vCPUs (Intel Xeon).", "r²SCAN single point (170 atoms, 8 k-points, spin-polarised, cell with vacuum): 63 min on 32 vCPUs (Intel Xeon).", "Together these used 300 vCPU-hours.", "These runs were for 5 cuts of its faces together."]}}